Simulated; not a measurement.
{"property": "how strain changes a point defect's energies", "host": "polar Hf0.5Zr0.5O2 with its cations ordered", "formula": "HfZrO4", "defect": "Ta on a site of Hf paired with a vacancy of Hf", "symbol": "Ta_Hf–v_Hf", "method": "Plane-wave PAW DFT, in a supercell of 144 sites with one k-point away from Γ, Gaussian smearing of 0.01 eV and no symmetry, at 0 K and without vibrations, dispersion or spin–orbit coupling. Each charge starts from its own lowest site, structure and spin, which a search of many sites, rebonded shapes and random moves had found in r²SCAN and HSE06, without strain and with an older build. HSE06 relaxed the atoms to 0.005 eV/Å without strain, and to 0.01 at each strain of the series. DD-r²SCAN and r²SCAN each moved the atoms again, without strain. Each method has its own lattice and elastic constants, and its cutoff's middle is 510 eV in HSE06, 570 eV in DD-r²SCAN and 570 eV in r²SCAN. DD-r²SCAN is a dielectric-dependent global hybrid on r²SCAN, whose 20.5% of exact exchange is the inverse of r²SCAN's optical permittivity. Each relaxed cell was searched for lower electronic states. A strained one starts from the unstrained structure and magnetic order, so another form may come lower under strain. Dipoles come from the stress less the perfect supercell's, averaged over the defect's own symmetry. Charged formation energies have Kumagai and Oba's correction, with r²SCAN's static permittivity and its slope in the strain. Their dipoles take the band edge's own slope, in place of the program's estimated offset.", "known_error": "Against measurements, and as a share of their mean size, HSE06 missed the volumes of 12 dopants in Si, Ge, GaAs and diamond by 20% on average, the pressure shifts of 16 levels in Si, Ge, GaAs and InP by 19%, and the traceless dipoles of 6 defects in Si and diamond by 26%, with every clear sign right. Most of those levels' shifts are largely the band's own. No other host was checked, and so no oxide or nitride.", "definitions": "Strain and stress are positive in tension. The conventional cell's a lies along x and its b in the plane of x and y, and tensors are listed as xx, yy, zz, yz, xz and xy. The elastic dipole is minus the formation energy's slope in the strain, with the atoms' chemical potentials fixed. The relaxation volume is that energy's slope in the pressure, where 1 Å³ is 6.24 meV/GPa. It's the crystal's change of volume at a fixed number of sites. An atom's listed neighbours are only its nearest, and may leave out bonds that are over about a tenth longer. So these volumes and the series leave out the new site that a vacancy's atom may take elsewhere, which its formation volume and enthalpy would include. A charged defect's values depend on where its electrons go, and have the Fermi level tied to the valence band's top unless they name the conduction band. Where a strain splits either edge, dipoles and slopes take its mean, while the series takes the highest valence state and the lowest conduction one. Under biaxial strain the crystal is a film on the named plane with a free face, and under uniaxial stress a bar along the named direction with free sides, both by linear elasticity. The values hold only for the printed form and its copies under the host's symmetry. Any form on an unlike site or along an unlike bond wasn't strained, though it can lie close in energy and have slopes of the other sign.", "notes": ["By the search it can also take the charge -5, -4, 0 and +1, at which it wasn't strained."], "host_crystal": {"space_group": "Pc", "a_b_c_Å": {"HSE06": [5.256, 5.046, 5.072], "DD-r²SCAN": [5.242, 5.034, 5.059], "r²SCAN": [5.265, 5.051, 5.078]}, "β_in_HSE06_degrees": 90.2, "volume_per_atom_Å3": {"HSE06": 11.21, "DD-r²SCAN": 11.13, "r²SCAN": 11.25}, "bulk_modulus_GPa": {"HSE06": 215, "DD-r²SCAN": 227, "r²SCAN": 214}, "elastic_constants_in_HSE06_GPa": {"C11": 370, "C12": 141, "C13": 105, "C22": 415, "C23": 132, "C25": 3, "C33": 406, "C35": 3, "C44": 95, "C46": -2, "C55": 88, "C66": 130}, "band_gap_eV": {"HSE06": 5.63, "DD-r²SCAN": 6.36, "r²SCAN": 4.47}, "gap_under_pressure_meV_per_GPa": {"HSE06": 10.9, "DD-r²SCAN": 13.5, "r²SCAN": 13.0}, "dipole_to_add_per_unit_charge_for_the_conduction_band_in_HSE06_eV": [-0.3, 3.6, 4.3, 0.0, 0.6, 0.0]}, "states": [{"charge": -1, "net_spin_μB": 0, "structure_in_HSE06": {"point_group_within_0.1_Å": "1", "in_words": "One Ta has 7 O at 1.94 to 2.18 Å, and lies on a site of Hf, which in the perfect crystal has 7 neighbours at a mean 2.15 Å. One O lies between the sites, with 1 O at 1.45 Å and 1 Zr at 2.12 Å. A site of Hf, which in the perfect crystal has 7 neighbours at a mean 2.15 Å, is empty, with 6 O at 2.12 to 2.50 Å from its middle. A site of O, which in the perfect crystal has 3 neighbours at a mean 2.11 Å, is empty, with 1 Zr at 2.22 Å and 1 Hf at 2.29 Å from its middle. The host's other largest moves are O by 0.45 Å, O by 0.39 Å and O by 0.33 Å.", "nearest_atoms_Å": ["O -0.40 1.25 -0.45", "Ta 2.15 -2.50 0.39", "O 1.03 1.02 -0.49", "O 0.94 -1.72 1.69", "O 1.38 -4.22 -0.18", "O 0.85 -1.79 -0.94", "O 3.22 -1.17 -0.80", "O 3.90 -3.50 -0.28", "Zr -0.63 2.45 -2.17", "O 2.73 -3.59 2.14", "O 3.43 -1.25 1.63", "O -1.95 -1.26 1.72", "Hf -3.18 2.53 0.51", "O -2.14 -1.37 -1.00", "O 0.09 0.72 2.67"]}, "Bader_charges_and_volumes_in_HSE06": "Ta +3.10 e and 8.9 Å³; O -0.65 e and 14.2 Å³; the perfect host's Hf +2.78 e and 9.7 Å³; the perfect host's O -1.38 e and 11.9 Å³; the perfect host's Zr +2.74 e and 9.8 Å³", "elastic_dipole_eV": {"HSE06": [-6.7, 1.3, 6.2, 2.2, -1.8, 0.7], "DD-r²SCAN": [-7.1, 0.8, 5.9, 2.4, -1.8, 0.6], "r²SCAN": [-6.9, 1.0, 6.1, 2.3, -1.8, 0.7]}, "relaxation_volume_Å3": {"HSE06": 0.0, "DD-r²SCAN": -0.1, "r²SCAN": 0.0}, "relaxation_volume_with_the_Fermi_level_at_the_conduction_band_Å3": {"HSE06": -1.8, "DD-r²SCAN": -2.3, "r²SCAN": -2.1}, "slopes_of_the_formation_energy": {"meV_per_%_of_biaxial_strain": {"(0 0 1)": {"HSE06": 91, "DD-r²SCAN": 99, "r²SCAN": 95}}, "meV_per_%_of_strain_under_uniaxial_stress": {"[1 0 0]": {"HSE06": 81, "DD-r²SCAN": 84, "r²SCAN": 83}}}}, {"charge": -3, "net_spin_μB": 0, "structure_in_HSE06": {"point_group_within_0.1_Å": "1", "in_words": "One Ta has 7 O at 1.96 to 2.18 Å, and lies on a site of Hf, which in the perfect crystal has 7 neighbours at a mean 2.15 Å. A site of Hf, which in the perfect crystal has 7 neighbours at a mean 2.15 Å, is empty, with 7 O at 2.19 to 2.49 Å from its middle. The host's other largest moves are O by 0.44 Å and O by 0.38 Å.", "nearest_atoms_Å": ["Ta 1.30 1.15 -0.01", "O 0.01 0.47 -1.33", "O 0.07 0.37 1.29", "O 0.52 2.88 -0.56", "O 2.40 -0.17 -1.21", "O 3.03 2.17 -0.67", "O 1.85 2.21 1.78", "O 2.57 -0.11 1.23", "O -2.30 -2.93 -0.80", "O -2.83 -0.10 1.33", "O 0.50 -2.28 -0.88", "O -3.02 0.01 -1.37", "O -0.79 -2.09 2.25"]}, "Bader_charges_and_volumes_in_HSE06": "Ta +3.09 e and 8.9 Å³", "elastic_dipole_eV": {"HSE06": [0.8, 10.3, 9.3, 1.4, -0.1, -0.2], "DD-r²SCAN": [1.0, 10.1, 9.2, 1.1, -0.2, -0.1], "r²SCAN": [0.6, 9.3, 9.2, 1.1, -0.2, -0.1]}, "relaxation_volume_Å3": {"HSE06": 4.7, "DD-r²SCAN": 4.6, "r²SCAN": 4.6}, "relaxation_volume_with_the_Fermi_level_at_the_conduction_band_Å3": {"HSE06": -0.5, "DD-r²SCAN": -1.9, "r²SCAN": -1.7}, "slopes_of_the_formation_energy": {"meV_per_%_of_biaxial_strain": {"(0 0 1)": {"HSE06": -57, "DD-r²SCAN": -56, "r²SCAN": -44}}, "meV_per_%_of_strain_under_uniaxial_stress": {"[1 0 0]": {"HSE06": 37, "DD-r²SCAN": 37, "r²SCAN": 38}}}}], "levels": [{"transition": "(-1/-3)", "above_the_valence_band_eV": {"HSE06": 1.8, "DD-r²SCAN": 2.08, "r²SCAN": 0.94}, "growth_of_its_distance_from_the_valence_band_meV_per_GPa": {"HSE06": 15, "DD-r²SCAN": 15, "r²SCAN": 14}, "growth_of_its_distance_from_the_conduction_band_meV_per_GPa": {"HSE06": -4, "DD-r²SCAN": -1, "r²SCAN": -1}}], "agreement_of_the_methods": "Each of the defect's volumes and slopes has 3 methods. Of the 8 that aren't close to zero, they agree on every sign, and their range is a median 6% of the largest size. They agree on the order of the charges' volumes.", "series_in_HSE06": {"hydrostatic_pressure": {"volume_change_%": [-1.5, 0.0, 1.5], "pressure_GPa": [3.38, 0.0, -3.06], "band_gap_eV": [5.668, 5.627, 5.598], "charge_-1": {"change_in_formation_energy_meV": [-12, 0, -6], "mean_distance_from_Ta_to_its_6_nearest_O_Å": [2.035, 2.042, 2.049], "mean_distance_from_an_empty_site_of_Hf_to_its_neighbours_less_any_that_has_left_its_site_Å": [2.344, 2.369, 2.396]}, "charge_-3": {"change_in_formation_energy_meV": [85, 0, -93], "mean_distance_from_Ta_to_its_7_nearest_O_Å": [2.053, 2.061, 2.069], "mean_distance_from_an_empty_site_of_Hf_to_its_neighbours_Å": [2.354, 2.377, 2.401]}, "(-1/-3)_above_the_valence_band_eV": [1.845, 1.797, 1.753]}, "biaxial_strain_on_(0 0 1)": {"strain_%": [-2.0, -1.0, 0.0, 1.0, 2.0], "stress_GPa": [-10.21, -4.89, 0.0, 4.36, 8.01], "volume_change_per_unit_strain": 1.42, "band_gap_eV": [5.648, 5.638, 5.627, 5.625, 5.643], "rise_of_the_valence_top_beyond_its_mean_slope_meV": [0, -1, 0, -4, -19], "charge_-1": {"change_in_formation_energy_meV": [-303, -118, 0, 68, 102], "mean_distance_from_Ta_to_its_6_nearest_O_Å": [2.033, 2.037, 2.042, 2.046, 2.05], "mean_distance_from_an_empty_site_of_Hf_to_its_neighbours_less_any_that_has_left_its_site_Å": [2.324, 2.346, 2.369, 2.395, 2.422]}, "charge_-3": {"change_in_formation_energy_meV": [-19, 25, 0, -68, -151], "mean_distance_from_Ta_to_its_7_nearest_O_Å": [2.05, 2.055, 2.061, 2.066, 2.072], "mean_distance_from_an_empty_site_of_Hf_to_its_neighbours_Å": [2.335, 2.355, 2.377, 2.4, 2.424]}, "(-1/-3)_above_the_valence_band_eV": [1.939, 1.868, 1.797, 1.729, 1.67]}, "uniaxial_stress_along_[1 0 0]": {"strain_%": [-1.0, 0.0, 1.0], "stress_GPa": [-3.24, 0.0, 2.98], "volume_change_per_unit_strain": 0.55, "band_gap_eV": [5.607, 5.627, 5.648], "charge_-1": {"change_in_formation_energy_meV": [-91, 0, 74], "mean_distance_from_Ta_to_its_6_nearest_O_Å": [2.04, 2.042, 2.044], "mean_distance_from_an_empty_site_of_Hf_to_its_neighbours_less_any_that_has_left_its_site_Å": [2.358, 2.369, 2.38]}, "charge_-3": {"change_in_formation_energy_meV": [-48, 0, 29], "mean_distance_from_Ta_to_its_7_nearest_O_Å": [2.059, 2.061, 2.063], "mean_distance_from_an_empty_site_of_Hf_to_its_neighbours_Å": [2.367, 2.377, 2.386]}, "(-1/-3)_above_the_valence_band_eV": [1.818, 1.797, 1.774]}}, "run_times": ["HSE06 relaxation and search for lower states of the perfect supercell, in the DFT code (144 atoms): 38 s on one H100.", "HSE06 relaxation and search for lower states, in the DFT code, 2 runs (143 atoms): 45 to 55 s each on one H100.", "HSE06 relaxations and searches for lower states under strain of the perfect supercell, in the DFT code, 2 runs (144 atoms): 71 to 140 s each on one H200.", "HSE06 relaxations and searches for lower states under strain of the perfect supercell, in the DFT code (144 atoms): 72 s on one H100.", "HSE06 relaxations and searches for lower states under strain, in the DFT code, 2 runs (143 atoms): 270 to 281 s each on one H100.", "DD-r²SCAN relaxation and search for lower states of the perfect supercell, in the DFT code (144 atoms): 51 s on one H100.", "DD-r²SCAN relaxation and search for lower states, in the DFT code, 2 runs (143 atoms): 52 to 57 s each on one H100.", "r²SCAN relaxation and search for lower states of the perfect supercell, in the DFT code (144 atoms): 185 s on 8 vCPUs (AMD EPYC).", "r²SCAN relaxation and search for lower states, in the DFT code, 2 runs (143 atoms): 314 to 333 s each on 8 vCPUs (AMD EPYC 9755)."]}